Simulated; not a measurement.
{"formula": "La5Ru3Ge2", "space_group": "I2_13", "property": "Bader charges", "method": {"name": "r²SCAN, with Bader's analysis of the density", "program": "our DFT code", "known_error": "In our tests on over 100 crystals, our DFT code's and VASP's mean charges of an element differed by 0.01 e in the median, and by about 0.3 e at most, in perchlorates, where our DFT code's match a calculation with all the electrons."}, "notes": ["Sites are numbered by element in the order of the structure's list, and are given only where an element's atoms differ by 0.05 e or more.", "A Bader charge is not an oxidation state: in a salt it's usually smaller, and in an alloy it also counts how the atoms share the space.", "Our own script averages the atoms' charges, and gives any maximum of the density on a bond between two like atoms of a non-metal or metalloid to those atoms.", "Electrons between the atoms, as in an electride, count as an atom's unless the density has a maximum there."], "values": {"mean_charges_e": {"La": 1.13, "Ru": -1.37, "Ge": -0.77}, "charges_of_unlike_sites_e": {"La1": 1.04, "La2": 1.19}, "mean_basin_volumes_Å3": {"La": 23.8, "Ru": 25.5, "Ge": 23.0}}, "structure": {"cell": {"a": 9.89}, "sites": [["La", "8a", 0.1084, 0.1084, 0.1084], ["La", "12b", 0.4484, 0, 0.25], ["Ru", "12b", 0.8651, 0, 0.25], ["Ge", "8a", 0.2963, 0.2963, 0.2963]], "relaxed_in": "r²SCAN", "starting_structure": "a guess, made by putting other elements into another crystal's structure, and relaxing or resizing it with learned potentials"}, "ground_state": {"method": "r²SCAN", "program": "our DFT code", "energy_above_hull_meV_per_atom": 9, "magnetic_order": "none"}, "run_times": {"this_property": ["Our DFT code, r²SCAN single point with Bader charges (20 atoms, 6×6×6 k-mesh): 28 s on 16 vCPUs (Intel Xeon)."]}}